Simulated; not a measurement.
{"material": "Fm-3m Co₂FeAl(110) on F-43m BP(110)", "family": "metals on semiconductors and insulators", "design": {"substrate": "BP", "film": "Co2FeAl", "fit": 1}, "method": "One abrupt interface between two stoichiometric slabs in vacuum, at 0 K, with the film strained to the substrate. Indices are on the axes of each space group's standard setting. Each crystal was relaxed beforehand in r²SCAN+rVV10 in VASP. The learned potential PET-MAD ranked its faces and endings, and with D3 chose the arrangement, and but for magnetic metals and some other magnets set the film's thinning and inner displacements and each slab's far face, which DFT holds as they are. r²SCAN+rVV10 in our DFT code (PAW, 480 eV, dipole correction) relaxed up to 6 Å on each side of the interface, and the same atoms of each slab alone, for up to three pairs of endings. The values are those of the pair with the highest work of separation less the cost of its two cuts, which is the potential's less what the bare slabs gain in DFT. Band edges are those of the unstrained bulk crystals in HSE06, plus any spin–orbit shift from r²SCAN in VASP, lined up by the atoms' potentials in each slab's middle, and followed to the interface along any field there.", "check_against_measurements": {"summary": "The barriers were compared with published measurements on 249 pairs, whatever face was measured and with a pair's two barriers related by its measured gap, and were 0.45 eV off for electrons and 0.53 for holes (root mean square), with the largest misses on wide gaps. Their differences between two substrates under one metal beat predicting none, though for electrons only narrowly without the gaps of over 5 eV, but those between two metals on one substrate didn't: they were 0.44 eV off against 0.38, though 70% of those measured at 0.2 eV or more had the right sign. The works were compared with those of 62 pairs, mostly from liquid drops on ceramics or glass and then raised by 28% (the median by which the solid metals' calculated surface energies exceed their liquids' measured surface tensions), and were 0.76 J/m² too high on average, most of all on nitrides, SiC and diamond, and their differences were worse than predicting none (1.04 against 0.54 J/m²). The dipole is unchecked. Where two metals' barriers were calculated to differ by 0.65 eV or more, the measured difference was typically a third of that, so a ranking of metals is the calculation's, and may not hold in real contacts. The 25 electron barriers that were calculated at 0.6 eV or less, with 1.5 eV or more for holes, were 0.5 eV too low on average. About a fifth of the library was added after this comparison: most of its magnets, ordered alloys and semimetals, every crystal of over 24 atoms, and those with Pr, Nd or a noble gas. Eleven electron barriers with those metals, seven of them Cr's, were then 0.77 eV off, or 0.43 without Cr on BN, which was 2.2 eV too low. Three more were stopped unfinished.", "properties": {"electron barrier": {"bar": "missed, with an error in a change of substrate of 0.63 eV, against a bar of 0.40 and 1.31 for predicting no change", "least_change_taken_as_resolved": "0.65 eV"}, "hole barrier": {"bar": "missed, with an error in a change of substrate of 0.80 eV, against a bar of 0.40 and 1.71 for predicting no change", "least_change_taken_as_resolved": "0.8 eV"}}, "failed": {"a barrier's change between two metals on one substrate": "an error of 0.44 eV, against a bar of 0.40 and 0.38 for predicting no change", "work of separation": "an error in a change of 1.04 J/m², against a bar of 0.45 and 0.54 for predicting no change"}}, "known_limit": "Against measurements of liquid metals on crystals with a gap, this method's works of separation did worse than predicting no change. They are those of ideal, clean faces, and can be many times the measured ones, above all on diamond, SiC and nitrides. Our DFT code often warns that a k-mesh, which is shifted off Γ, lacks the crystal's symmetry. For 107 bulk crystals with that warning, the HSE06 gaps were within 0.1 eV of VASP's. Its effect on the slabs is untested.", "warnings": ["Nothing tests how far the two crystals would react in time, or whether this interface could be grown. Other faces, endings or oxygen contents can give very different values."], "substrate": {"formula": "BP", "space_group": "F-43m", "lattice_lengths_A": [4.527, 4.527, 4.527], "face": "(110)", "cells_in_the_ending": 1, "outer_planes_before_relaxing": "BP, BP at 1.6 Å", "on_the_relaxed_bare_face": "each element's outermost atom lies at a depth of 0.0 Å for P and 0.5 Å for B", "hse06_gap_eV": 1.95, "r2scan_rvv10_gap_without_spin_orbit_coupling_eV": 1.38, "spin_orbit_coupling_included": false, "bare_ionisation_energy_eV": 6.09, "bare_electron_affinity_eV": 4.14}, "film": {"formula": "Co2FeAl", "space_group": "Fm-3m", "lattice_lengths_A": [5.644, 5.644, 5.644], "face": "(110)", "cells_in_the_ending": 1, "outer_planes_before_relaxing": "Co₂FeAl, Co₂FeAl at 2.0 Å", "on_the_relaxed_bare_face": "each element's outermost atom lies at a depth of 0.0 Å for Al, 0.1 Å for Co and 0.2 Å for Fe", "note": "The lattice lengths are the unstrained crystal's, and the bare levels the strained film's.", "bare_work_function_eV": 4.86}, "fit": "2 cells of Co₂FeAl(110) on 3 of BP(110), with [001] along [1-1-2], in 43.5 Å² and 132 atoms; the film is strained by −1.8% and −1.8% in the plane and +1.9% along its normal", "values": {"electron_barrier_eV": 1.24, "hole_barrier_eV": 0.71, "work_of_separation_J_per_m2": 2.94, "shortest_distance_across_A": 2.06, "interface_dipole_eV": -0.52}, "standard_errors": {}, "definitions": {"electron_barrier_eV": "The substrate's conduction edge less the Fermi level.", "hole_barrier_eV": "The Fermi level less the substrate's valence edge.", "work_of_separation_J_per_m2": "The energy to part the interface into two relaxed slabs, with the film still strained.", "shortest_distance_across_A": "The shortest distance between an atom of the substrate and one of the film.", "interface_dipole_eV": "How far joining raises the film's levels against the substrate's, from where a common vacuum level puts them."}, "search": ["the learned potential PET-MAD, with D3's dispersion, relaxed 32 placings, and has a work of separation of 2.91 J/m² for this one", "BP ends, before relaxing and in one cell of its face, in BP, BP at 1.6 Å", "Co₂FeAl ends, before relaxing and in one cell of its face, in Co₂FeAl, Co₂FeAl at 2.0 Å", "the potential has no spin, and was given Ni in place of Co and Cr in place of Fe", "in the search, ferromagnetic Co₂FeAl kept its bulk's structure throughout"], "other_endings": [], "bonding": "shortest distance across 2.06 Å (Fe–B, the film's atom first); contacts within 1.17 times their covalent radii and 0.7 Å of both atoms' shortest: Fe–B 2.3 per nm² at 2.06 Å, Co–B 4.6 per nm² at 2.07–2.16 Å, Co–P 9.2 per nm² at 2.22–2.40 Å, Al–P 4.6 per nm² at 2.35–2.54 Å, Fe–P 4.6 per nm² at 2.48–2.64 Å", "structure": {"cell_A": [[3.201, 4.527, 0.0], [-6.402, 4.527, 0.0], [0.0, 0.0, 46.08]], "symbols": "B P B P B P B P B P B P B P B P B P B P B P B P B P B P B P B P B P B P B P B P B P B P B P B P B P B P B P B P B P B P B P B P B P B P B P B P B P B P B P B P B P B P Co Co Fe Al Co Co Fe Al Co Co Fe Al Co Co Fe Al Co Co Fe Al Co Co Fe Al Co Co Fe Al Co Co Fe Al Co Co Fe Al Co Co Fe Al Co Co Fe Al Co Co Fe Al", "substrate_atoms": 84, "positions_from_the_learned_potential_A": [[-1.6, 6.56, 7.0], [-3.2, 5.61, 6.53], [-3.2, 4.53, 8.24], [-4.8, 3.43, 8.27], [-1.6, 6.79, 9.88], [-3.2, 5.66, 9.86], [-3.2, 4.53, 11.47], [-1.6, 7.92, 11.47], [-1.6, 6.79, 13.07], [-3.2, 5.66, 13.07], [-3.2, 4.53, 14.67], [-4.8, 3.4, 14.67], [-1.6, 6.79, 16.27], [-3.2, 5.66, 16.27], [-3.2, 4.53, 17.87], [-4.8, 3.4, 17.87], [-1.6, 6.79, 19.47], [-3.2, 5.66, 19.47], [-3.2, 4.53, 21.07], [-4.8, 3.4, 21.07], [-1.6, 6.79, 22.68], [-3.2, 5.66, 22.69], [-3.21, 4.52, 24.29], [-1.61, 7.92, 24.28], [-1.63, 6.77, 25.88], [-3.2, 5.63, 25.94], [-3.18, 4.39, 27.48], [-1.65, 7.9, 27.54], [-4.8, 6.56, 7.0], [0.0, 1.09, 6.53], [0.0, 0.0, 8.24], [1.6, 3.43, 8.27], [-4.8, 6.79, 9.88], [0.0, 1.13, 9.86], [0.0, 0.0, 11.47], [1.6, 3.4, 11.47], [1.6, 2.26, 13.07], [-0.0, 1.13, 13.07], [0.0, 0.0, 14.67], [1.6, 3.4, 14.67], [1.6, 2.26, 16.27], [-0.0, 1.13, 16.27], [0.0, 0.0, 17.87], [1.6, 3.4, 17.87], [1.6, 2.26, 19.47], [-0.0, 1.13, 19.47], [0.0, 0.0, 21.07], [1.6, 3.4, 21.07], [-4.8, 6.79, 22.67], [0.0, 1.14, 22.66], [-6.39, 4.54, 24.24], [1.62, 3.41, 24.26], [-4.78, 6.79, 25.85], [0.03, 1.17, 25.8], [0.01, 0.07, 27.32], [1.61, 3.54, 27.4], [-1.6, 2.03, 7.0], [0.0, 5.61, 6.53], [0.0, 4.53, 8.24], [-1.6, 3.43, 8.27], [-1.6, 2.26, 9.88], [0.0, 5.66, 9.86], [-0.0, 4.53, 11.47], [-1.6, 3.4, 11.47], [-1.6, 2.26, 13.07], [-0.0, 5.66, 13.07], [-0.0, 4.53, 14.67], [-1.6, 3.4, 14.67], [-1.6, 2.26, 16.27], [-0.0, 5.66, 16.27], [-0.0, 4.53, 17.87], [-1.6, 3.4, 17.87], [-1.6, 2.26, 19.47], [-0.0, 5.66, 19.47], [-0.0, 4.53, 21.07], [-1.6, 3.4, 21.07], [-1.6, 2.26, 22.66], [-0.0, 5.66, 22.68], [-0.01, 4.52, 24.28], [-1.61, 3.39, 24.25], [-1.6, 2.21, 25.79], [-0.04, 5.67, 25.88], [-0.04, 4.54, 27.45], [-1.58, 3.23, 27.42], [-3.97, 7.97, 39.55], [-5.57, 5.7, 39.55], [0.03, 3.44, 39.55], [-1.57, 1.18, 39.55], [-0.77, 2.31, 37.52], [0.83, 4.57, 37.52], [-6.37, 4.57, 37.52], [-4.77, 6.84, 37.52], [-3.97, 7.97, 35.49], [-5.57, 5.7, 35.49], [0.03, 3.44, 35.49], [-1.57, 1.18, 35.49], [-0.77, 2.31, 33.45], [0.83, 4.57, 33.45], [-6.37, 4.57, 33.45], [-4.77, 6.84, 33.45], [-3.97, 7.97, 31.42], [-5.57, 5.7, 31.42], [0.03, 3.44, 31.42], [-1.57, 1.18, 31.42], [-0.77, 2.31, 29.38], [0.83, 4.57, 29.38], [-6.37, 4.57, 29.38], [-4.77, 6.84, 29.38], [-0.77, 5.7, 39.55], [-2.37, 3.44, 39.55], [-3.17, 5.7, 39.55], [-4.77, 3.44, 39.55], [-3.97, 4.57, 37.52], [-2.37, 6.84, 37.52], [-3.17, 2.31, 37.52], [-1.57, 4.57, 37.52], [-0.77, 5.7, 35.49], [-2.37, 3.44, 35.49], [-3.17, 5.7, 35.49], [-4.77, 3.44, 35.49], [-3.97, 4.57, 33.45], [-2.37, 6.84, 33.45], [-3.17, 2.31, 33.45], [-1.57, 4.57, 33.45], [-0.77, 5.7, 31.42], [-2.37, 3.44, 31.42], [-3.17, 5.7, 31.42], [-4.77, 3.44, 31.42], [-3.97, 4.57, 29.38], [-2.37, 6.84, 29.38], [-3.17, 2.31, 29.38], [-1.57, 4.57, 29.38]], "relaxed_positions_A": [[-1.6, 6.56, 7.0], [-3.2, 5.61, 6.53], [-3.2, 4.53, 8.24], [-4.8, 3.43, 8.27], [-1.6, 6.79, 9.88], [-3.2, 5.66, 9.86], [-3.2, 4.53, 11.47], [-1.6, 7.92, 11.47], [-1.6, 6.79, 13.07], [-3.2, 5.66, 13.07], [-3.2, 4.53, 14.67], [-4.8, 3.4, 14.67], [-1.6, 6.79, 16.27], [-3.2, 5.66, 16.27], [-3.2, 4.53, 17.87], [-4.8, 3.4, 17.87], [-1.6, 6.79, 19.47], [-3.2, 5.66, 19.47], [-3.2, 4.53, 21.07], [-4.8, 3.4, 21.07], [-1.6, 6.79, 22.68], [-3.21, 5.66, 22.69], [-3.21, 4.53, 24.3], [-1.6, 7.92, 24.29], [-1.62, 6.8, 25.9], [-3.19, 5.62, 25.97], [-3.1, 4.46, 27.58], [-1.7, 7.86, 27.6], [-4.8, 6.56, 7.0], [0.0, 1.09, 6.53], [0.0, 0.0, 8.24], [1.6, 3.43, 8.27], [-4.8, 6.79, 9.88], [0.0, 1.13, 9.86], [0.0, 0.0, 11.47], [1.6, 3.4, 11.47], [1.6, 2.26, 13.07], [0.0, 1.13, 13.07], [0.0, 0.0, 14.67], [1.6, 3.4, 14.67], [1.6, 2.26, 16.27], [0.0, 1.13, 16.27], [0.0, 0.0, 17.87], [1.6, 3.4, 17.87], [1.6, 2.26, 19.47], [0.0, 1.13, 19.47], [0.0, 0.0, 21.07], [1.6, 3.4, 21.07], [-4.8, 6.79, 22.68], [-0.0, 1.13, 22.67], [-6.39, 4.52, 24.26], [1.61, 3.4, 24.28], [-4.78, 6.77, 25.88], [0.02, 1.16, 25.83], [-0.03, 0.07, 27.36], [1.59, 3.51, 27.4], [-1.6, 2.03, 7.0], [0.0, 5.61, 6.53], [0.0, 4.53, 8.24], [-1.6, 3.43, 8.27], [-1.6, 2.26, 9.88], [0.0, 5.66, 9.86], [0.0, 4.53, 11.47], [-1.6, 3.4, 11.47], [-1.6, 2.26, 13.07], [0.0, 5.66, 13.07], [0.0, 4.53, 14.67], [-1.6, 3.4, 14.67], [-1.6, 2.26, 16.27], [0.0, 5.66, 16.27], [0.0, 4.53, 17.87], [-1.6, 3.4, 17.87], [-1.6, 2.26, 19.47], [0.0, 5.66, 19.47], [0.0, 4.53, 21.07], [-1.6, 3.4, 21.07], [-1.6, 2.26, 22.66], [0.0, 5.65, 22.68], [-0.01, 4.52, 24.29], [-1.61, 3.4, 24.25], [-1.61, 2.21, 25.77], [-0.03, 5.67, 25.9], [-0.03, 4.52, 27.45], [-1.52, 3.25, 27.37], [-3.99, 7.56, 39.48], [-5.59, 5.29, 39.48], [0.01, 3.03, 39.48], [-1.59, 0.77, 39.48], [-0.79, 1.9, 37.45], [0.81, 4.16, 37.45], [-6.39, 4.16, 37.45], [-4.79, 6.43, 37.45], [-3.99, 7.56, 35.42], [-5.59, 5.29, 35.42], [0.01, 3.03, 35.42], [-1.59, 0.77, 35.42], [-0.8, 1.89, 33.39], [0.81, 4.16, 33.39], [-6.4, 4.16, 33.4], [-4.8, 6.43, 33.41], [-4.01, 7.55, 31.38], [-5.59, 5.3, 31.37], [-0.01, 3.01, 31.37], [-1.58, 0.78, 31.36], [-0.84, 1.91, 29.24], [0.79, 4.15, 29.41], [-6.41, 4.18, 29.38], [-4.79, 6.41, 29.34], [-0.79, 5.29, 39.48], [-2.39, 3.03, 39.48], [-3.19, 5.29, 39.48], [-4.79, 3.03, 39.48], [-3.99, 4.16, 37.45], [-2.39, 6.43, 37.45], [-3.19, 1.9, 37.45], [-1.59, 4.16, 37.45], [-0.79, 5.29, 35.42], [-2.39, 3.03, 35.42], [-3.19, 5.29, 35.42], [-4.79, 3.03, 35.42], [-3.99, 4.16, 33.4], [-2.39, 6.43, 33.41], [-3.19, 1.9, 33.41], [-1.59, 4.16, 33.4], [-0.77, 5.31, 31.4], [-2.4, 3.02, 31.38], [-3.19, 5.31, 31.41], [-4.8, 3.03, 31.4], [-3.99, 4.18, 29.44], [-2.36, 6.48, 29.35], [-3.2, 1.85, 29.32], [-1.6, 4.24, 29.49]], "largest_force_eV_per_A": 0.077}, "run_times": ["structure search with the learned potential PET-MAD and D3 (132 atoms): 252 s on 16 vCPUs (AMD EPYC).", "r²SCAN+rVV10 potentials and edges of a bulk crystal in our DFT code (2 atoms): 6 s on 16 vCPUs (Intel Xeon).", "HSE06 band edges of a bulk crystal in our DFT code (2 atoms): 7 s on 16 vCPUs (Intel Xeon).", "r²SCAN+rVV10 relaxation of a slab in our DFT code, 3 runs (48 to 132 atoms): 110 to 3,704 s each on 16 vCPUs (Intel Xeon).", "r²SCAN+rVV10 single point of a slab in our DFT code, 3 runs (48 to 132 atoms): 58 to 1,063 s each on 16 vCPUs (Intel Xeon)."]}